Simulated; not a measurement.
{"material": "C2/c Y₂SiO₅(10-1) on P-6m2 InSe(0001)", "family": "junctions of semiconductors and insulators", "design": {"substrate": "InSe P-6m2", "film": "Y2SiO5", "fit": 1}, "method": "One abrupt interface between two stoichiometric slabs in vacuum, at 0 K, with the film strained to the substrate. Indices are on the axes of each space group's standard setting. Each crystal was relaxed beforehand in r²SCAN+rVV10 in VASP. The learned potential PET-MAD ranked its faces and endings, and with D3 chose the arrangement, and but for magnetic metals and some other magnets set the film's thinning and inner displacements and each slab's far face, which DFT holds as they are. r²SCAN+rVV10 in our DFT code (PAW, 480 eV, dipole correction) relaxed up to 6 Å on each side of the interface, and the same atoms of each slab alone, for up to three pairs of endings. The values are those of the pair with the highest work of separation less the cost of its two cuts, which is the potential's less what the bare slabs gain in DFT. Band edges are those of the unstrained bulk crystals in HSE06, plus any spin–orbit shift from r²SCAN in VASP, lined up by the atoms' potentials in each slab's middle, and followed to the interface along any field there.", "check_against_measurements": {"summary": "The valence offsets were compared with published measurements on 103 pairs, whatever face was measured, and the conduction offsets on 40, many of them derived from measured gaps. They were 0.91 and 0.93 eV off (root mean square). Half of the valence offsets were within 0.38 eV, but 19 missed by over 1 eV, and the worst by 3.9 eV. Sorted afterwards, those with a face that is said to be made neutral by a partly filled plane, or with a warning of a field, did no better than predicting no change, and those with a gap of over 6 eV were about 1.2 eV off. The work and the dipole are unchecked. About a fifth of the library was added after this comparison: most of its magnets, ordered alloys and semimetals, every crystal of over 24 atoms, and those with Pr, Nd or a noble gas.", "properties": {"valence offset": {"bar": "missed, with a mean error in a change of 0.92 eV, against a bar of 0.35 and 1.76 for predicting no change", "least_change_taken_as_resolved": "0.95 eV"}, "conduction offset": {"bar": "missed, with a mean error in a change of 0.70 eV, against a bar of 0.35 and 1.42 for predicting no change", "least_change_taken_as_resolved": "0.95 eV"}}}, "known_limit": "Our DFT code often warns that a k-mesh, which is shifted off Γ, lacks the crystal's symmetry. For 107 bulk crystals with that warning, the HSE06 gaps were within 0.1 eV of VASP's. Its effect on the slabs is untested.", "warnings": ["Only those faces of Y₂SiO₅ that have small cells were tried, so it may have one of lower energy.", "Nothing tests how far the two crystals would react in time, or whether this interface could be grown. Other faces, endings or oxygen contents can give very different values."], "substrate": {"formula": "InSe", "space_group": "P-6m2", "lattice_lengths_A": [4.026, 4.026, 16.891], "face": "(0001)", "cells_in_the_ending": 1, "outer_planes_before_relaxing": "Se, In at 1.3 Å", "on_the_relaxed_bare_face": "each element's outermost atom lies at a depth of 0.0 Å for Se and 1.3 Å for In", "hse06_gap_eV": 1.1, "r2scan_rvv10_gap_without_spin_orbit_coupling_eV": 0.79, "spin_orbit_coupling_included": true, "bare_ionisation_energy_eV": 5.66, "bare_electron_affinity_eV": 4.56}, "film": {"formula": "Y2SiO5", "space_group": "C2/c", "lattice_lengths_A": [14.412, 6.704, 10.377], "face": "(10-1)", "cells_in_the_ending": 1, "outer_planes_before_relaxing": "O₄, Y₂ at 0.4 Å, Si₂O₂ at 1.0 Å, Y₂O₂ at 1.7 Å", "on_the_relaxed_bare_face": "each element's outermost atom lies at a depth of 0.0 Å for O, 0.7 Å for Y and 0.9 Å for Si", "note": "The lattice lengths are the unstrained crystal's, and the bare levels the strained film's.", "hse06_gap_eV": 6.56, "r2scan_rvv10_gap_without_spin_orbit_coupling_eV": 5.42, "spin_orbit_coupling_included": true, "bare_ionisation_energy_eV": 8.27, "bare_electron_affinity_eV": 1.71}, "fit": "1 cell of Y₂SiO₅(10-1) on 6 of InSe(0001), with [010] along [1-100], in 84.2 Å² and 224 atoms; the film is strained by +4.0% and −3.3% in the plane and +0.3% along its normal", "values": {"valence_offset_eV": -2.42, "conduction_offset_eV": 3.04, "work_of_separation_J_per_m2": 0.27, "shortest_distance_across_A": 2.97, "interface_dipole_eV": 0.19, "alignment": "straddling (type I), with the lower conduction edge in InSe and the higher valence edge in InSe"}, "standard_errors": {}, "definitions": {"valence_offset_eV": "The film's valence edge less the substrate's.", "conduction_offset_eV": "The film's conduction edge less the substrate's.", "work_of_separation_J_per_m2": "The energy to part the interface into two relaxed slabs, with the film still strained.", "shortest_distance_across_A": "The shortest distance between an atom of the substrate and one of the film.", "interface_dipole_eV": "How far joining raises the film's levels against the substrate's, from where a common vacuum level puts them."}, "search": ["the learned potential PET-MAD, with D3's dispersion, relaxed 32 placings of 2 pairs of endings, and has a work of separation of 0.30 J/m² for this one", "InSe ends, before relaxing and in one cell of its face, in Se, In at 1.3 Å", "Y₂SiO₅ ends, before relaxing and in one cell of its face, in O₄, Y₂ at 0.4 Å, Si₂O₂ at 1.0 Å, Y₂O₂ at 1.7 Å"], "other_endings": ["in the same DFT with Y₂SiO₅ ending in O₂, Y₂O₂ at 0.4 Å, Si₂O₂ at 1.2 Å, Y₂O₂ at 1.8 Å, which ranks 0.07 J/m² behind: valence offset −1.53 eV, conduction offset +3.92 eV, dipole +0.07 eV and work of separation 0.36 J/m², with a bare ionisation energy of 7.27 eV for Y₂SiO₅ and Y–Se nearest across (its joined cell's furthest atom, of O, moved 0.57 Å)"], "bonding": "shortest distance across 2.97 Å (O–Se, the film's atom first); contacts within 1.17 times their covalent radii and 0.7 Å of both atoms' shortest: Y–Se 2.4 per nm² at 3.35–3.48 Å", "structure": {"cell_A": [[0.0, 6.973, 0.0], [-12.078, 0.0, 0.0], [0.0, 0.0, 67.2]], "symbols": "Se In In Se Se In In Se Se In In Se Se In In Se Se In In Se Se In In Se Se In In Se Se In In Se Se In In Se Se In In Se Se In In Se Se In In Se Se In In Se Se In In Se Se In In Se Se In In Se Se In In Se Se In In Se Se In In Se Se In In Se Se In In Se Se In In Se Se In In Se Se In In Se O O O O Y Y O O Si Si Y Y O O O O O O O O Y Y Si Si O O Y Y O O O O O O O O Y Y O O Si Si Y Y O O O O O O O O Y Y Si Si O O Y Y O O O O O O O O Y Y O O Si Si Y Y O O O O O O O O Y Y Si Si O O Y Y O O O O O O O O Y Y O O Si Si Y Y O O O O O O O O Y Y Si Si O O Y Y O O O O", "substrate_atoms": 96, "positions_from_the_learned_potential_A": [[-8.05, 0.01, 7.18], [-8.05, 2.33, 8.45], [-8.05, 2.32, 11.24], [-8.05, 0.0, 12.51], [-6.04, 1.16, 15.63], [-8.05, 0.0, 16.9], [-8.05, 0.0, 19.69], [-6.04, 1.16, 20.96], [-8.05, 0.0, 24.08], [-8.05, 2.32, 25.35], [-8.05, 2.32, 28.13], [-8.05, 0.0, 29.4], [-6.04, 1.16, 32.52], [-8.05, 0.01, 33.78], [-8.06, 0.06, 36.58], [-6.01, 1.13, 37.89], [-10.06, 3.49, 7.18], [-10.06, 5.82, 8.45], [-10.06, 5.81, 11.24], [-10.06, 3.49, 12.51], [-8.05, 4.65, 15.63], [-10.06, 3.49, 16.9], [-10.06, 3.49, 19.69], [-8.05, 4.65, 20.96], [-10.06, 3.49, 24.08], [-10.06, 5.81, 25.35], [-10.06, 5.81, 28.13], [-10.06, 3.49, 29.4], [-8.05, 4.65, 32.52], [-10.07, 3.49, 33.78], [-10.09, 3.49, 36.58], [-8.06, 4.67, 37.78], [-4.02, 0.01, 7.18], [-4.02, 2.33, 8.45], [-4.03, 2.32, 11.24], [-4.03, 0.0, 12.51], [-2.01, 1.16, 15.63], [-4.03, 0.0, 16.9], [-4.03, 0.0, 19.69], [-2.01, 1.16, 20.96], [-4.03, 0.0, 24.08], [-4.03, 2.32, 25.35], [-4.03, 2.32, 28.13], [-4.03, 0.0, 29.4], [-2.01, 1.16, 32.52], [-4.03, 0.01, 33.79], [-4.01, 6.96, 36.57], [-2.04, 1.15, 37.88], [-6.03, 3.49, 7.18], [-6.03, 5.82, 8.45], [-6.04, 5.81, 11.24], [-6.04, 3.49, 12.51], [-4.03, 4.65, 15.63], [-6.04, 3.49, 16.9], [-6.04, 3.49, 19.69], [-4.03, 4.65, 20.96], [-6.04, 3.49, 24.08], [-6.04, 5.81, 25.35], [-6.04, 5.81, 28.13], [-6.04, 3.49, 29.4], [-4.03, 4.65, 32.52], [-6.04, 3.48, 33.79], [-6.04, 3.45, 36.58], [-4.0, 4.6, 37.73], [-12.07, 0.01, 7.18], [-12.07, 2.33, 8.45], [-12.08, 2.32, 11.24], [0.0, 0.0, 12.51], [-10.06, 1.16, 15.63], [0.0, 0.0, 16.9], [0.0, 0.0, 19.69], [-10.06, 1.16, 20.96], [0.0, 0.0, 24.08], [-12.08, 2.32, 25.35], [-12.08, 2.32, 28.13], [0.0, 0.0, 29.4], [-10.06, 1.16, 32.52], [-0.0, 6.97, 33.82], [-12.07, 0.03, 36.65], [-10.05, 1.22, 37.89], [-2.01, 3.49, 7.18], [-2.01, 5.82, 8.45], [-2.01, 5.81, 11.24], [-2.01, 3.49, 12.51], [0.0, 4.65, 15.63], [-2.01, 3.49, 16.9], [-2.01, 3.49, 19.69], [0.0, 4.65, 20.96], [-2.01, 3.49, 24.08], [-2.01, 5.81, 25.35], [-2.01, 5.81, 28.13], [-2.01, 3.49, 29.4], [0.0, 4.65, 32.52], [-2.0, 3.48, 33.77], [-1.99, 3.44, 36.54], [-0.04, 4.65, 37.89], [-6.56, 2.44, 59.89], [-0.52, 2.09, 59.88], [-4.06, 3.59, 60.02], [-10.1, 0.94, 60.02], [-8.6, 2.31, 59.3], [-2.56, 2.22, 59.3], [-2.97, 0.12, 59.04], [-9.02, 4.4, 59.04], [-5.37, 3.23, 59.14], [-11.41, 1.3, 59.14], [-11.03, 4.76, 58.34], [-4.99, 6.74, 58.34], [-4.78, 2.11, 58.04], [-10.82, 2.42, 58.03], [-11.9, 6.91, 58.32], [-5.86, 4.58, 58.32], [-1.11, 4.46, 57.61], [-7.15, 0.06, 57.61], [-8.1, 2.51, 57.08], [-2.06, 2.01, 57.07], [-1.8, 6.65, 57.22], [-7.84, 4.85, 57.23], [-7.54, 1.11, 56.42], [-1.5, 3.42, 56.42], [-10.02, 4.75, 56.46], [-3.98, 6.74, 56.46], [-4.22, 2.24, 55.86], [-10.26, 2.29, 55.86], [-8.82, 0.52, 55.63], [-2.78, 4.01, 55.63], [-6.32, 1.45, 55.44], [-0.28, 3.08, 55.44], [-1.62, 6.5, 54.91], [-7.66, 5.01, 54.92], [-11.24, 0.48, 54.72], [-5.2, 4.03, 54.71], [-3.75, 5.79, 54.48], [-9.79, 5.71, 54.48], [-10.06, 3.35, 53.96], [-4.03, 1.18, 53.96], [-0.43, 6.88, 53.9], [-6.47, 4.63, 53.9], [-6.16, 1.34, 53.23], [-0.11, 3.19, 53.22], [-11.92, 5.53, 53.14], [-5.89, 5.98, 53.14], [-6.89, 3.51, 52.8], [-0.86, 1.03, 52.8], [-8.24, 1.02, 52.49], [-2.2, 3.5, 52.49], [-3.21, 5.97, 52.15], [-9.24, 5.53, 52.14], [-8.97, 3.19, 52.06], [-2.94, 1.34, 52.07], [-2.63, 4.62, 51.39], [-8.67, 6.88, 51.39], [-5.07, 1.18, 51.33], [-11.1, 3.36, 51.33], [-11.39, 5.72, 50.81], [-5.35, 5.79, 50.81], [-3.9, 4.05, 50.57], [-9.94, 0.5, 50.58], [-1.42, 5.02, 50.4], [-7.47, 6.47, 50.39], [-8.75, 3.0, 49.81], [-2.71, 1.56, 49.82], [-6.28, 3.97, 49.64], [-0.24, 0.55, 49.63], [-10.87, 2.3, 49.39], [-4.83, 2.23, 49.39], [-5.11, 6.84, 48.88], [-11.15, 4.67, 48.88], [-7.55, 3.4, 48.82], [-1.51, 1.14, 48.82], [-1.2, 4.83, 48.14], [-7.24, 6.67, 48.14], [-6.96, 2.05, 48.06], [-0.94, 2.49, 48.06], [-1.93, 0.03, 47.71], [-7.98, 4.52, 47.71], [-3.29, 4.51, 47.41], [-9.32, 0.02, 47.41], [-10.33, 2.49, 47.06], [-4.28, 2.04, 47.06], [-4.02, 6.68, 46.98], [-10.06, 4.83, 46.99], [-9.75, 1.14, 46.31], [-3.71, 3.4, 46.3], [-0.11, 4.66, 46.25], [-6.15, 6.85, 46.24], [-6.43, 2.23, 45.73], [-0.39, 2.3, 45.73], [-11.02, 0.55, 45.49], [-4.99, 3.97, 45.49], [-8.55, 1.52, 45.3], [-2.52, 3.02, 45.29], [-3.85, 6.51, 44.76], [-9.9, 4.94, 44.76], [-1.36, 0.51, 44.6], [-7.41, 3.99, 44.53], [-5.97, 5.78, 44.36], [-11.99, 5.72, 44.34], [-0.17, 3.27, 43.74], [-6.18, 1.28, 43.74], [-2.64, 6.92, 43.78], [-8.69, 4.6, 43.75], [-8.35, 1.39, 43.0], [-2.36, 3.21, 42.99], [-2.05, 5.54, 43.07], [-8.13, 6.01, 43.1], [-9.1, 3.56, 42.56], [-3.07, 1.05, 42.66], [-10.37, 1.08, 42.04], [-4.33, 3.47, 41.91], [-5.46, 5.93, 42.21], [-11.44, 5.55, 42.15], [-11.27, 3.19, 41.86], [-5.19, 1.28, 41.85], [-4.81, 4.84, 41.13], [-10.85, 6.76, 41.15], [-7.21, 0.95, 41.17], [-1.2, 3.58, 41.17], [-1.52, 5.67, 40.82], [-7.62, 5.84, 40.86], [-6.06, 4.49, 40.18], [-0.08, 0.25, 40.32], [-3.61, 5.71, 40.47], [-9.67, 6.05, 40.32]], "relaxed_positions_A": [[-8.05, 0.01, 7.18], [-8.05, 2.33, 8.45], [-8.05, 2.32, 11.24], [-8.05, 0.0, 12.51], [-6.04, 1.16, 15.63], [-8.05, 0.0, 16.9], [-8.05, 0.0, 19.69], [-6.04, 1.16, 20.96], [-8.05, 0.0, 24.08], [-8.05, 2.32, 25.35], [-8.05, 2.32, 28.13], [-8.05, 0.0, 29.4], [-6.04, 1.16, 32.52], [-8.05, 0.01, 33.78], [-8.07, 0.04, 36.57], [-6.02, 1.13, 37.88], [-10.06, 3.49, 7.18], [-10.06, 5.82, 8.45], [-10.06, 5.81, 11.24], [-10.06, 3.49, 12.51], [-8.05, 4.65, 15.63], [-10.06, 3.49, 16.9], [-10.06, 3.49, 19.69], [-8.05, 4.65, 20.96], [-10.06, 3.49, 24.08], [-10.06, 5.81, 25.35], [-10.06, 5.81, 28.13], [-10.06, 3.49, 29.4], [-8.05, 4.65, 32.52], [-10.07, 3.49, 33.78], [-10.1, 3.49, 36.56], [-8.08, 4.66, 37.78], [-4.02, 0.01, 7.18], [-4.02, 2.33, 8.45], [-4.03, 2.32, 11.24], [-4.03, 0.0, 12.51], [-2.01, 1.16, 15.63], [-4.03, 0.0, 16.9], [-4.03, 0.0, 19.69], [-2.01, 1.16, 20.96], [-4.03, 0.0, 24.08], [-4.03, 2.32, 25.35], [-4.03, 2.32, 28.13], [-4.03, 0.0, 29.4], [-2.01, 1.16, 32.52], [-4.03, 0.0, 33.78], [-4.03, 6.96, 36.56], [-2.06, 1.16, 37.87], [-6.03, 3.49, 7.18], [-6.03, 5.82, 8.45], [-6.04, 5.81, 11.24], [-6.04, 3.49, 12.51], [-4.03, 4.65, 15.63], [-6.04, 3.49, 16.9], [-6.04, 3.49, 19.69], [-4.03, 4.65, 20.96], [-6.04, 3.49, 24.08], [-6.04, 5.81, 25.35], [-6.04, 5.81, 28.13], [-6.04, 3.49, 29.4], [-4.03, 4.65, 32.52], [-6.04, 3.48, 33.79], [-6.05, 3.45, 36.58], [-4.02, 4.59, 37.72], [-12.07, 0.01, 7.18], [-12.07, 2.33, 8.45], [-12.08, 2.32, 11.24], [0.0, 0.0, 12.51], [-10.06, 1.16, 15.63], [0.0, 0.0, 16.9], [0.0, 0.0, 19.69], [-10.06, 1.16, 20.96], [0.0, 0.0, 24.08], [-12.08, 2.32, 25.35], [-12.08, 2.32, 28.13], [0.0, 0.0, 29.4], [-10.06, 1.16, 32.52], [-0.0, 6.97, 33.83], [-12.08, 0.03, 36.65], [-10.05, 1.22, 37.87], [-2.01, 3.49, 7.18], [-2.01, 5.82, 8.45], [-2.01, 5.81, 11.24], [-2.01, 3.49, 12.51], [0.0, 4.65, 15.63], [-2.01, 3.49, 16.9], [-2.01, 3.49, 19.69], [0.0, 4.65, 20.96], [-2.01, 3.49, 24.08], [-2.01, 5.81, 25.35], [-2.01, 5.81, 28.13], [-2.01, 3.49, 29.4], [0.0, 4.65, 32.52], [-2.0, 3.48, 33.77], [-2.01, 3.44, 36.53], [-0.04, 4.64, 37.87], [-6.55, 2.44, 59.89], [-0.51, 2.09, 59.88], [-4.06, 3.59, 60.02], [-10.1, 0.95, 60.02], [-8.6, 2.32, 59.31], [-2.56, 2.23, 59.3], [-2.97, 0.13, 59.04], [-9.01, 4.41, 59.05], [-5.36, 3.24, 59.15], [-11.4, 1.3, 59.14], [-11.02, 4.77, 58.34], [-4.98, 6.74, 58.35], [-4.77, 2.12, 58.04], [-10.81, 2.42, 58.04], [-11.89, 6.92, 58.32], [-5.85, 4.59, 58.32], [-1.11, 4.47, 57.61], [-7.15, 0.06, 57.62], [-8.09, 2.52, 57.08], [-2.06, 2.02, 57.07], [-1.8, 6.66, 57.23], [-7.84, 4.85, 57.23], [-7.53, 1.11, 56.43], [-1.49, 3.43, 56.42], [-10.02, 4.76, 56.47], [-3.98, 6.75, 56.47], [-4.22, 2.24, 55.87], [-10.26, 2.29, 55.86], [-8.81, 0.53, 55.63], [-2.78, 4.01, 55.63], [-6.31, 1.45, 55.45], [-0.27, 3.08, 55.44], [-1.62, 6.5, 54.92], [-7.65, 5.02, 54.93], [-11.23, 0.49, 54.73], [-5.19, 4.04, 54.72], [-3.74, 5.8, 54.48], [-9.78, 5.72, 54.48], [-10.06, 3.36, 53.96], [-4.02, 1.18, 53.96], [-0.42, 6.89, 53.9], [-6.46, 4.63, 53.91], [-6.16, 1.35, 53.23], [-0.11, 3.19, 53.22], [-11.92, 5.54, 53.15], [-5.89, 5.98, 53.15], [-6.88, 3.52, 52.8], [-0.85, 1.03, 52.8], [-8.24, 1.03, 52.5], [-2.19, 3.51, 52.49], [-3.21, 5.98, 52.15], [-9.23, 5.54, 52.15], [-8.97, 3.2, 52.07], [-2.94, 1.35, 52.07], [-2.63, 4.63, 51.39], [-8.67, 6.89, 51.39], [-5.06, 1.18, 51.33], [-11.1, 3.37, 51.33], [-11.38, 5.72, 50.81], [-5.35, 5.8, 50.82], [-3.9, 4.06, 50.57], [-9.93, 0.51, 50.58], [-1.42, 5.02, 50.4], [-7.47, 6.47, 50.39], [-8.75, 3.01, 49.81], [-2.7, 1.56, 49.82], [-6.28, 3.98, 49.64], [-0.24, 0.55, 49.63], [-10.87, 2.31, 49.4], [-4.83, 2.23, 49.4], [-5.1, 6.85, 48.88], [-11.15, 4.67, 48.88], [-7.54, 3.4, 48.82], [-1.51, 1.15, 48.82], [-1.2, 4.83, 48.15], [-7.23, 6.68, 48.14], [-6.96, 2.05, 48.06], [-0.93, 2.5, 48.07], [-1.93, 0.03, 47.72], [-7.97, 4.52, 47.72], [-3.28, 4.51, 47.41], [-9.32, 0.02, 47.41], [-10.33, 2.49, 47.07], [-4.28, 2.05, 47.07], [-4.01, 6.68, 46.98], [-10.06, 4.84, 46.99], [-9.75, 1.14, 46.31], [-3.71, 3.4, 46.31], [-0.11, 4.67, 46.25], [-6.14, 6.85, 46.25], [-6.43, 2.24, 45.73], [-0.39, 2.31, 45.73], [-11.01, 0.56, 45.48], [-4.98, 3.98, 45.48], [-8.54, 1.53, 45.3], [-2.51, 3.03, 45.29], [-3.85, 6.53, 44.76], [-9.9, 4.93, 44.76], [-1.36, 0.52, 44.6], [-7.4, 4.0, 44.53], [-5.96, 5.79, 44.36], [-11.99, 5.73, 44.34], [-0.17, 3.28, 43.75], [-6.18, 1.28, 43.75], [-2.64, 6.92, 43.79], [-8.69, 4.61, 43.76], [-8.35, 1.4, 43.01], [-2.35, 3.2, 43.01], [-2.05, 5.54, 43.09], [-8.13, 6.02, 43.11], [-9.09, 3.57, 42.56], [-3.06, 1.04, 42.65], [-10.36, 1.08, 42.05], [-4.33, 3.47, 41.93], [-5.45, 5.94, 42.2], [-11.43, 5.55, 42.14], [-11.26, 3.2, 41.88], [-5.18, 1.3, 41.86], [-4.8, 4.84, 41.13], [-10.84, 6.76, 41.14], [-7.21, 0.96, 41.18], [-1.19, 3.58, 41.18], [-1.51, 5.68, 40.85], [-7.61, 5.84, 40.87], [-6.05, 4.49, 40.18], [-0.07, 0.23, 40.3], [-3.6, 5.69, 40.46], [-9.65, 6.06, 40.32]], "largest_force_eV_per_A": 0.057}, "run_times": ["structure search with the learned potential PET-MAD and D3 (224 atoms): 626 s on 16 vCPUs (AMD EPYC).", "r²SCAN+rVV10 potentials and edges of a bulk crystal in our DFT code, 2 runs (8 to 32 atoms): 7 to 22 s each on 16 vCPUs (AMD EPYC, Intel Xeon).", "HSE06 band edges of a bulk crystal in our DFT code (8 atoms): 10 s on 16 vCPUs (AMD EPYC).", "HSE06 band edges of a bulk crystal in our DFT code (32 atoms): 7 s on 60 vCPUs (AMD EPYC).", "r²SCAN+rVV10 relaxation of a slab in our DFT code, 5 runs (96 to 224 atoms): 95 to 840 s each on 16 vCPUs (AMD EPYC, Intel Xeon).", "r²SCAN+rVV10 single point of a slab in our DFT code, 5 runs (96 to 224 atoms): 60 to 557 s each on 16 vCPUs (AMD EPYC, Intel Xeon)."]}